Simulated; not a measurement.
{"material": "I-4 Ni₃P(110) on I-43m Ca₄Al₆O₁₃(100)", "family": "metals on semiconductors and insulators", "design": {"substrate": "Ca4Al6O13", "film": "Ni3P", "fit": 1}, "method": "One abrupt interface between two stoichiometric slabs in vacuum, at 0 K, with the film strained to the substrate. Indices are on the axes of each space group's standard setting. Each crystal was relaxed beforehand in r²SCAN+rVV10 in VASP. The learned potential PET-MAD ranked its faces and endings, and with D3 chose the arrangement, and but for magnetic metals and some other magnets set the film's thinning and inner displacements and each slab's far face, which DFT holds as they are. r²SCAN+rVV10 in our DFT code (PAW, 480 eV, dipole correction) relaxed up to 6 Å on each side of the interface, and the same atoms of each slab alone, for up to three pairs of endings. The values are those of the pair with the highest work of separation less the cost of its two cuts, which is the potential's less what the bare slabs gain in DFT. Band edges are those of the unstrained bulk crystals in HSE06, plus any spin–orbit shift from r²SCAN in VASP, lined up by the atoms' potentials in each slab's middle, and followed to the interface along any field there.", "check_against_measurements": {"summary": "The barriers were compared with published measurements on 249 pairs, whatever face was measured and with a pair's two barriers related by its measured gap, and were 0.45 eV off for electrons and 0.53 for holes (root mean square), with the largest misses on wide gaps. Their differences between two substrates under one metal beat predicting none, though for electrons only narrowly without the gaps of over 5 eV, but those between two metals on one substrate didn't: they were 0.44 eV off against 0.38, though 70% of those measured at 0.2 eV or more had the right sign. The works were compared with those of 62 pairs, mostly from liquid drops on ceramics or glass and then raised by 28% (the median by which the solid metals' calculated surface energies exceed their liquids' measured surface tensions), and were 0.76 J/m² too high on average, most of all on nitrides, SiC and diamond, and their differences were worse than predicting none (1.04 against 0.54 J/m²). The dipole is unchecked. Where two metals' barriers were calculated to differ by 0.65 eV or more, the measured difference was typically a third of that, so a ranking of metals is the calculation's, and may not hold in real contacts. The 25 electron barriers that were calculated at 0.6 eV or less, with 1.5 eV or more for holes, were 0.5 eV too low on average. About a fifth of the library was added after this comparison: most of its magnets, ordered alloys and semimetals, every crystal of over 24 atoms, and those with Pr, Nd or a noble gas. Eleven electron barriers with those metals, seven of them Cr's, were then 0.77 eV off, or 0.43 without Cr on BN, which was 2.2 eV too low. Three more were stopped unfinished.", "properties": {"electron barrier": {"bar": "missed, with an error in a change of substrate of 0.63 eV, against a bar of 0.40 and 1.31 for predicting no change", "least_change_taken_as_resolved": "0.65 eV"}, "hole barrier": {"bar": "missed, with an error in a change of substrate of 0.80 eV, against a bar of 0.40 and 1.71 for predicting no change", "least_change_taken_as_resolved": "0.8 eV"}}, "failed": {"a barrier's change between two metals on one substrate": "an error of 0.44 eV, against a bar of 0.40 and 0.38 for predicting no change", "work of separation": "an error in a change of 1.04 J/m², against a bar of 0.45 and 0.54 for predicting no change"}}, "known_limit": "Against measurements of liquid metals on crystals with a gap, this method's works of separation did worse than predicting no change. They are those of ideal, clean faces, and can be many times the measured ones, above all on diamond, SiC and nitrides.", "warnings": ["Nothing tests how far the two crystals would react in time, or whether this interface could be grown. Other faces, endings or oxygen contents can give very different values."], "caution": "Some of these results are doubtful; see the notes after them.", "substrate": {"formula": "Ca4Al6O13", "space_group": "I-43m", "lattice_lengths_A": [8.784, 8.784, 8.784], "face": "(100)", "cells_in_the_ending": 1, "outer_planes_before_relaxing": "CaO, Al at 1.0 Å, CaO₃ at 1.9 Å, O₂ at 2.4 Å (the cut goes through a plane of Ca₂O₄, and leaves it partly filled, with CaO)", "on_the_relaxed_bare_face": "each element's outermost atom lies at a depth of 0.0 Å for O, 0.1 Å for Ca and 0.6 Å for Al", "hse06_gap_eV": 5.6, "r2scan_rvv10_gap_without_spin_orbit_coupling_eV": 4.43, "spin_orbit_coupling_included": false, "bare_ionisation_energy_eV": 6.26, "bare_electron_affinity_eV": 0.67}, "film": {"formula": "Ni3P", "space_group": "I-4", "lattice_lengths_A": [8.844, 8.844, 4.317], "face": "(110)", "cells_in_the_ending": 1, "outer_planes_before_relaxing": "Ni₂, NiP at 0.4 Å, P at 1.0 Å, Ni at 1.3 Å", "on_the_relaxed_bare_face": "each element's outermost atom lies at a depth of 0.0 Å for Ni and 0.1 Å for P", "note": "The lattice lengths are the unstrained crystal's, and the bare levels the strained film's.", "bare_work_function_eV": 4.88}, "fit": "3 cells of Ni₃P(110) on 1 of Ca₄Al₆O₁₃(100), with [1-1-3] along [001], in 77.2 Å² and 211 atoms; the film is strained by −0.7% and −4.1% in the plane and +3.1% along its normal", "values": {"electron_barrier_eV": 1.93, "hole_barrier_eV": 3.67, "work_of_separation_J_per_m2": 0.9, "shortest_distance_across_A": 1.95, "interface_dipole_eV": 2.29}, "standard_errors": {}, "definitions": {"electron_barrier_eV": "The substrate's conduction edge less the Fermi level.", "hole_barrier_eV": "The Fermi level less the substrate's valence edge.", "work_of_separation_J_per_m2": "The energy to part the interface into two relaxed slabs, with the film still strained.", "shortest_distance_across_A": "The shortest distance between an atom of the substrate and one of the film.", "interface_dipole_eV": "How far joining raises the film's levels against the substrate's, from where a common vacuum level puts them."}, "search": ["the learned potential PET-MAD, with D3's dispersion, relaxed 64 placings, and has a work of separation of 1.06 J/m² for this one", "Ca₄Al₆O₁₃ ends, before relaxing and in one cell of its face, in CaO, Al at 1.0 Å, CaO₃ at 1.9 Å, O₂ at 2.4 Å (the cut goes through a plane of Ca₂O₄, and leaves it partly filled, with CaO)", "Ni₃P ends, before relaxing and in one cell of its face, in Ni₂, NiP at 0.4 Å, P at 1.0 Å, Ni at 1.3 Å"], "other_endings": [], "bonding": "shortest distance across 1.95 Å (Ni–O, the film's atom first); contacts within 1.17 times their covalent radii and 0.7 Å of both atoms' shortest: Ni–O 3.9 per nm² at 1.95–2.14 Å, Ni–Al 2.6 per nm² at 2.58–2.75 Å, P–Al 1.3 per nm² at 2.60 Å, Ni–Ca 5.2 per nm² at 2.80–3.49 Å, P–Ca 2.6 per nm² at 2.93–3.03 Å", "structure": {"cell_A": [[8.784, 0.0, 0.0], [0.0, 8.784, 0.0], [0.0, 0.0, 48.0]], "symbols": "O Ca Al Ca O O O O O Al Al Al Al O O O O O O O Ca Ca Al Al Ca Ca O O O O O O Al Al Al Al O O O O O O O Ca Ca Al Al Ca Ca O O O O O O Al Al Al Al O O O O O O O Ca Ca Al Al Ca Ca O O O O O O Al Al Al Al O O O O O O O Ca Ca Al Al Ca Ca O O O O O O Al Al Al Al O O O O O O Ca Al Ca O Ni Ni P Ni P Ni Ni Ni Ni Ni Ni P Ni P Ni Ni Ni Ni P Ni P Ni Ni Ni Ni Ni Ni P Ni P Ni Ni Ni Ni P Ni P Ni Ni Ni Ni Ni Ni P Ni P Ni Ni Ni Ni P Ni P Ni Ni Ni Ni Ni Ni P Ni P Ni Ni Ni Ni P Ni P Ni Ni Ni Ni Ni Ni P Ni P Ni Ni Ni Ni P Ni P Ni Ni Ni Ni Ni Ni P Ni P Ni Ni", "substrate_atoms": 115, "positions_from_the_learned_potential_A": [[0.8, 2.04, 6.56], [3.03, 1.89, 6.63], [0.29, 3.56, 7.13], [7.35, 1.17, 7.75], [4.99, 1.2, 7.65], [7.48, 3.46, 7.71], [1.29, 4.85, 7.56], [3.2, 3.09, 8.38], [5.71, 5.69, 8.21], [6.62, 4.37, 8.93], [4.61, 6.43, 9.23], [2.23, 4.42, 8.96], [4.48, 2.11, 9.07], [8.44, 0.33, 9.4], [3.15, 5.72, 9.73], [5.65, 3.17, 9.81], [3.62, 1.18, 10.29], [5.22, 7.58, 10.32], [1.28, 3.7, 10.26], [7.58, 5.14, 10.19], [7.53, 7.42, 10.42], [1.32, 1.42, 10.4], [0.0, 4.4, 11.22], [4.39, 8.78, 11.31], [2.99, 5.71, 12.08], [5.78, 3.04, 12.07], [0.77, 5.64, 12.19], [8.02, 3.18, 12.22], [3.18, 7.94, 12.26], [5.58, 0.81, 12.28], [7.55, 7.55, 12.66], [1.23, 1.23, 12.66], [2.2, 8.78, 13.45], [0.0, 2.2, 13.45], [6.59, 0.0, 13.45], [0.0, 6.59, 13.45], [4.39, 4.39, 13.45], [7.55, 1.23, 14.24], [1.23, 7.55, 14.24], [8.0, 5.62, 14.68], [0.79, 3.16, 14.68], [5.62, 8.0, 14.68], [3.16, 0.79, 14.68], [3.04, 3.04, 14.8], [5.74, 5.74, 14.8], [4.39, 0.0, 15.65], [0.0, 4.39, 15.65], [7.43, 1.35, 16.49], [1.35, 7.43, 16.49], [5.18, 1.23, 16.61], [3.6, 7.55, 16.61], [7.55, 3.6, 16.61], [1.23, 5.18, 16.61], [3.16, 3.16, 17.06], [5.62, 5.62, 17.06], [6.59, 4.39, 17.84], [4.39, 6.59, 17.84], [2.2, 4.39, 17.84], [4.39, 2.2, 17.84], [0.0, 0.0, 17.84], [3.16, 5.62, 18.63], [5.62, 3.16, 18.63], [3.6, 1.23, 19.07], [5.18, 7.55, 19.07], [1.23, 3.6, 19.07], [7.55, 5.18, 19.07], [7.43, 7.43, 19.19], [1.35, 1.35, 19.19], [0.0, 4.39, 20.04], [4.39, 0.0, 20.04], [3.04, 5.74, 20.88], [5.74, 3.04, 20.88], [0.79, 5.62, 21.01], [8.0, 3.16, 21.01], [3.16, 8.0, 21.01], [5.62, 0.79, 21.01], [7.55, 7.55, 21.45], [1.23, 1.23, 21.45], [2.2, 8.78, 22.23], [0.0, 2.2, 22.23], [6.59, 0.0, 22.23], [0.0, 6.59, 22.23], [4.39, 4.39, 22.23], [7.55, 1.23, 23.02], [1.23, 7.55, 23.02], [8.03, 5.67, 23.52], [0.76, 3.19, 23.46], [5.61, 7.95, 23.45], [3.21, 0.8, 23.44], [3.0, 3.03, 23.57], [5.8, 5.7, 23.65], [4.37, 8.71, 24.42], [8.76, 4.39, 24.46], [7.4, 1.42, 25.24], [1.19, 7.34, 25.23], [5.11, 1.02, 25.56], [3.53, 7.49, 25.37], [7.44, 3.69, 25.36], [1.14, 5.09, 25.55], [3.08, 3.14, 25.88], [5.61, 5.64, 26.01], [6.52, 4.31, 26.73], [4.18, 6.41, 26.52], [2.16, 4.38, 26.76], [4.26, 2.13, 26.65], [0.2, 0.22, 26.17], [3.07, 5.66, 27.51], [5.65, 2.92, 27.28], [3.69, 1.23, 28.04], [1.44, 3.6, 28.16], [7.44, 4.79, 28.14], [1.36, 1.12, 27.75], [8.58, 3.63, 28.77], [6.12, 0.94, 28.4], [8.11, 1.95, 28.48], [1.94, 6.57, 41.44], [4.31, 5.52, 41.42], [3.88, 7.58, 41.27], [5.21, 3.19, 41.12], [3.36, 2.13, 40.74], [2.84, 4.19, 40.26], [1.01, 5.99, 39.29], [3.35, 6.53, 39.28], [4.99, 4.86, 38.9], [4.42, 2.52, 38.77], [2.59, 4.41, 37.89], [3.39, 7.82, 37.55], [1.62, 6.67, 36.9], [3.06, 2.5, 36.99], [3.92, 5.91, 36.58], [4.96, 3.53, 36.54], [3.44, 7.95, 35.2], [2.92, 4.01, 35.2], [2.44, 6.06, 34.72], [3.64, 1.7, 34.85], [4.79, 3.45, 34.14], [4.32, 5.58, 33.79], [2.41, 7.43, 32.94], [1.89, 5.05, 32.8], [3.56, 3.39, 32.29], [5.91, 4.08, 32.39], [4.05, 5.73, 31.37], [2.03, 6.26, 30.92], [3.08, 8.11, 30.59], [4.51, 3.89, 30.34], [2.46, 4.39, 29.8], [3.56, 1.85, 29.96], [4.87, 0.71, 41.44], [7.24, 8.45, 41.42], [6.81, 1.72, 41.27], [8.14, 6.12, 41.12], [6.29, 5.05, 40.74], [5.77, 7.11, 40.26], [3.94, 0.13, 39.29], [6.28, 0.68, 39.28], [7.92, 7.79, 38.9], [7.35, 5.45, 38.77], [5.52, 7.34, 37.89], [6.32, 1.97, 37.55], [4.55, 0.81, 36.9], [5.98, 5.43, 36.99], [6.85, 0.05, 36.58], [7.89, 6.45, 36.54], [6.39, 2.1, 35.22], [5.81, 6.92, 35.22], [5.35, 0.2, 34.79], [6.54, 4.61, 34.84], [7.72, 6.38, 34.24], [7.25, 8.51, 33.9], [5.36, 1.56, 33.04], [4.77, 7.94, 32.9], [6.46, 6.34, 32.46], [0.04, 6.93, 32.5], [7.0, 8.78, 31.54], [4.89, 0.46, 31.11], [5.95, 2.33, 30.77], [7.46, 6.89, 30.52], [5.41, 7.3, 30.35], [6.49, 4.87, 30.03], [7.8, 3.64, 41.44], [1.38, 2.59, 41.42], [0.95, 4.65, 41.27], [2.29, 0.26, 41.12], [0.44, 7.98, 40.74], [8.69, 1.26, 40.26], [6.86, 3.06, 39.29], [0.43, 3.61, 39.28], [2.06, 1.94, 38.9], [1.5, 8.38, 38.77], [8.45, 1.48, 37.89], [0.46, 4.89, 37.55], [7.48, 3.74, 36.9], [0.13, 8.36, 36.99], [0.99, 2.98, 36.58], [2.03, 0.6, 36.54], [0.56, 5.04, 35.23], [8.77, 1.07, 35.21], [8.3, 3.13, 34.81], [0.74, 7.56, 34.85], [1.91, 0.54, 34.2], [1.42, 2.67, 33.84], [8.33, 4.51, 33.07], [7.71, 2.11, 32.92], [0.56, 0.5, 32.52], [3.0, 1.09, 32.38], [1.22, 3.01, 31.45], [7.81, 3.45, 31.22], [0.15, 5.26, 30.71], [1.63, 0.98, 30.66], [8.35, 1.51, 30.36], [0.61, 7.84, 30.36]], "relaxed_positions_A": [[0.8, 2.04, 6.56], [3.03, 1.89, 6.63], [0.29, 3.56, 7.13], [7.35, 1.17, 7.75], [4.99, 1.2, 7.65], [7.48, 3.46, 7.71], [1.29, 4.85, 7.56], [3.2, 3.09, 8.38], [5.71, 5.69, 8.21], [6.62, 4.37, 8.93], [4.61, 6.43, 9.23], [2.23, 4.42, 8.96], [4.48, 2.11, 9.07], [8.44, 0.33, 9.4], [3.15, 5.72, 9.73], [5.65, 3.17, 9.81], [3.62, 1.18, 10.29], [5.22, 7.58, 10.32], [1.28, 3.7, 10.26], [7.58, 5.14, 10.19], [7.53, 7.42, 10.42], [1.32, 1.42, 10.4], [0.0, 4.4, 11.22], [4.39, 8.78, 11.31], [2.99, 5.71, 12.08], [5.78, 3.04, 12.07], [0.77, 5.64, 12.19], [8.02, 3.18, 12.22], [3.18, 7.94, 12.26], [5.58, 0.81, 12.28], [7.55, 7.55, 12.66], [1.23, 1.23, 12.66], [2.2, 8.78, 13.45], [0.0, 2.2, 13.45], [6.59, 0.0, 13.45], [0.0, 6.59, 13.45], [4.39, 4.39, 13.45], [7.55, 1.23, 14.24], [1.23, 7.55, 14.24], [8.0, 5.62, 14.68], [0.79, 3.16, 14.68], [5.62, 8.0, 14.68], [3.16, 0.79, 14.68], [3.04, 3.04, 14.8], [5.74, 5.74, 14.8], [4.39, 0.0, 15.65], [0.0, 4.39, 15.65], [7.43, 1.35, 16.49], [1.35, 7.43, 16.49], [5.18, 1.23, 16.61], [3.6, 7.55, 16.61], [7.55, 3.6, 16.61], [1.23, 5.18, 16.61], [3.16, 3.16, 17.06], [5.62, 5.62, 17.06], [6.59, 4.39, 17.84], [4.39, 6.59, 17.84], [2.2, 4.39, 17.84], [4.39, 2.2, 17.84], [0.0, 0.0, 17.84], [3.16, 5.62, 18.63], [5.62, 3.16, 18.63], [3.6, 1.23, 19.07], [5.18, 7.55, 19.07], [1.23, 3.6, 19.07], [7.55, 5.18, 19.07], [7.43, 7.43, 19.19], [1.35, 1.35, 19.19], [0.0, 4.39, 20.04], [4.39, 0.0, 20.04], [3.04, 5.74, 20.88], [5.74, 3.04, 20.88], [0.79, 5.62, 21.01], [8.0, 3.16, 21.01], [3.16, 8.0, 21.01], [5.62, 0.79, 21.01], [7.55, 7.55, 21.45], [1.23, 1.23, 21.45], [2.2, 8.78, 22.23], [0.0, 2.2, 22.23], [6.59, 0.0, 22.23], [0.0, 6.59, 22.23], [4.39, 4.39, 22.23], [7.55, 1.23, 23.02], [1.23, 7.55, 23.02], [8.03, 5.67, 23.51], [0.76, 3.2, 23.46], [5.61, 7.95, 23.45], [3.2, 0.8, 23.44], [2.99, 3.04, 23.58], [5.79, 5.7, 23.64], [4.36, 8.71, 24.42], [8.76, 4.39, 24.46], [7.39, 1.42, 25.24], [1.17, 7.37, 25.24], [5.1, 1.01, 25.57], [3.51, 7.48, 25.36], [7.43, 3.69, 25.34], [1.14, 5.1, 25.54], [3.05, 3.14, 25.87], [5.6, 5.66, 25.98], [6.52, 4.32, 26.71], [4.17, 6.4, 26.5], [2.15, 4.38, 26.76], [4.25, 2.14, 26.65], [0.2, 0.26, 26.16], [3.09, 5.62, 27.52], [5.64, 2.95, 27.26], [3.67, 1.23, 28.04], [1.41, 3.6, 28.14], [7.44, 4.82, 28.1], [1.34, 1.19, 27.73], [8.55, 3.66, 28.74], [6.1, 0.95, 28.37], [8.08, 1.98, 28.5], [1.94, 6.55, 41.49], [4.31, 5.5, 41.46], [3.88, 7.56, 41.32], [5.21, 3.17, 41.17], [3.37, 2.11, 40.79], [2.84, 4.17, 40.31], [1.01, 5.97, 39.34], [3.36, 6.52, 39.33], [4.99, 4.85, 38.95], [4.43, 2.5, 38.82], [2.59, 4.39, 37.94], [3.39, 7.8, 37.6], [1.62, 6.65, 36.95], [3.06, 2.49, 37.04], [3.92, 5.89, 36.62], [4.96, 3.51, 36.59], [3.45, 7.94, 35.23], [2.92, 3.99, 35.24], [2.45, 6.05, 34.76], [3.65, 1.68, 34.87], [4.79, 3.44, 34.17], [4.33, 5.56, 33.8], [2.42, 7.4, 32.98], [1.91, 5.01, 32.85], [3.58, 3.37, 32.27], [5.92, 4.07, 32.44], [4.09, 5.69, 31.37], [2.06, 6.24, 30.97], [3.1, 8.08, 30.64], [4.52, 3.86, 30.29], [2.47, 4.38, 29.83], [3.57, 1.84, 29.98], [4.87, 0.69, 41.49], [7.24, 8.43, 41.46], [6.81, 1.7, 41.32], [8.14, 6.1, 41.17], [6.29, 5.04, 40.79], [5.77, 7.1, 40.31], [3.94, 0.12, 39.34], [6.28, 0.66, 39.33], [7.92, 7.77, 38.95], [7.35, 5.43, 38.82], [5.52, 7.32, 37.94], [6.32, 1.95, 37.6], [4.55, 0.8, 36.95], [5.99, 5.41, 37.04], [6.85, 0.03, 36.62], [7.89, 6.44, 36.59], [6.39, 2.09, 35.25], [5.81, 6.9, 35.25], [5.35, 0.18, 34.81], [6.55, 4.6, 34.87], [7.73, 6.38, 34.27], [7.25, 8.5, 33.9], [5.36, 1.54, 33.05], [4.77, 7.92, 32.92], [6.46, 6.32, 32.47], [0.04, 6.91, 32.53], [7.01, 8.76, 31.53], [4.91, 0.45, 31.11], [5.96, 2.33, 30.81], [7.48, 6.86, 30.53], [5.43, 7.29, 30.36], [6.48, 4.86, 30.11], [7.8, 3.62, 41.49], [1.39, 2.57, 41.46], [0.96, 4.63, 41.32], [2.29, 0.24, 41.17], [0.44, 7.96, 40.79], [8.7, 1.24, 40.31], [6.86, 3.04, 39.34], [0.43, 3.59, 39.33], [2.07, 1.92, 38.95], [1.5, 8.36, 38.82], [8.45, 1.46, 37.94], [0.46, 4.88, 37.6], [7.48, 3.72, 36.95], [0.13, 8.34, 37.04], [0.99, 2.96, 36.62], [2.03, 0.58, 36.59], [0.56, 5.02, 35.26], [8.77, 1.06, 35.24], [8.3, 3.12, 34.84], [0.74, 7.54, 34.89], [1.9, 0.53, 34.22], [1.42, 2.66, 33.86], [8.34, 4.49, 33.09], [7.72, 2.09, 32.95], [0.58, 0.47, 32.5], [3.0, 1.08, 32.4], [1.22, 2.99, 31.47], [7.82, 3.44, 31.23], [0.17, 5.24, 30.74], [1.64, 0.96, 30.64], [8.36, 1.48, 30.36], [0.63, 7.8, 30.38]], "largest_force_eV_per_A": 0.053}, "notes_on_the_results": {"warnings": ["Ca₄Al₆O₁₃'s bare levels, and so the dipole, are those of its partly filled plane, and may be far from a real surface's. So may the line-up, where the crystals hardly bond.", "The joined cell has rearranged, moving an atom of Ca in Ca₄Al₆O₁₃ by 2.5 Å, and another search could end elsewhere.", "Alone, the slab of Ca₄Al₆O₁₃ has rearranged, moving an atom of Ca by 1.4 Å. Its bare levels are that slab's, and the work is measured against it."]}, "run_times": ["structure search with the learned potential PET-MAD and D3 (211 atoms): 1,210 s on 16 vCPUs (AMD EPYC).", "r²SCAN+rVV10 potentials and edges of a bulk crystal in our DFT code (23 atoms): 21 s on 16 vCPUs (Intel Xeon).", "HSE06 band edges of a bulk crystal in our DFT code (23 atoms): 90 s on 16 vCPUs (AMD EPYC).", "r²SCAN+rVV10 relaxation of a slab in our DFT code, 3 runs (96 to 211 atoms): 81 to 398 s each on 16 vCPUs (Intel Xeon).", "r²SCAN+rVV10 single point of a slab in our DFT code (211 atoms): 279 s on 60 vCPUs (AMD EPYC).", "r²SCAN+rVV10 single point of a slab in our DFT code, 2 runs (96 to 115 atoms): 108 to 160 s each on 16 vCPUs (Intel Xeon)."]}